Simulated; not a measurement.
{"formula": "Cs2TlNbS4", "space_group": "C2/m", "property": "orbital make-up of the electronic states", "method": {"name": "r²SCAN+rVV10, with Löwdin's projections of the states", "program": "our DFT code", "known_error": "In our tests on 61 crystals, our DFT code and VASP agreed within 0.05 eV on a centre and 1 point on a share nine times in ten, but another choice of orbitals often changes a share by 10 to 60% of itself, and typically moves a centre by 0.1 eV, or by 0.3 for an early metal's d and 0.7 for a metal's p."}, "notes": ["Our DFT code projects the states on free atoms' orbitals, made orthogonal by Löwdin's method, and our own script averages over energy, so counts and shares are approximate.", "A shell's centre is the mean energy of the middle 80% of its filled states, over all its element's atoms, and its marks are the means around their 10% and 90% points. Its count includes its share of the bonds, so a formally empty shell has one too.", "Energies are from the valence-band top, and states are counted down to −17 eV. A shell may have gaps between its marks, so its centre is a mean and needn't be a level. Weight in a distant band can pull a mark far out, and the centre too.", "The shares of the highest filled and the lowest empty state are means over any states that are degenerate with them. Those within 0.3 eV can differ, since a flatter band nearby can outweigh that state.", "The rest of the states lies in shells that aren't named, such as most elements' outer s, or in no orbital, as between the atoms. Most metals' empty p shells aren't projected on, so their neighbours' counts and shares take in part of that weight.", "The empty d shell of Cs isn't projected on, so the other atoms' shares take in part of that weight.", "These states are calculated without spin–orbit coupling, which would split Cs 5p and Tl 6p.", "The remaining notes are on the crystal's structure and ground state.", "The gap in r²SCAN+rVV10 is typically 20 to 30% too narrow, by our tests."], "values": {"filled_shells": {"Cs 5p": {"electrons_per_atom": 6.0, "centre_eV": -7.62, "lower_mark_eV": -8.1, "upper_mark_eV": -7.3}, "Tl 6s": {"electrons_per_atom": 1.9, "centre_eV": -3.73, "lower_mark_eV": -5.1, "upper_mark_eV": -0.4}, "Tl 6p": {"electrons_per_atom": 1.0, "centre_eV": null, "lower_mark_eV": null, "upper_mark_eV": -0.8}, "Nb 4d": {"electrons_per_atom": 3.9, "centre_eV": null, "lower_mark_eV": null, "upper_mark_eV": -1.4}, "S 3p": {"electrons_per_atom": 4.7, "centre_eV": -1.54, "lower_mark_eV": -2.9, "upper_mark_eV": -0.4}}, "shares_within_0.3_eV_of_the_valence_band_top_percent": {"S 3p": 75, "Tl 6s": 17, "Nb 4d": 4, "Tl 6p": 1, "the rest": 4}, "shares_within_0.3_eV_of_the_conduction_band_bottom_percent": {"Nb 4d": 57, "S 3p": 23, "Tl 6p": 8, "the rest": 12}, "shares_of_the_highest_filled_state_percent": {"S 3p": 75, "Tl 6s": 17, "Nb 4d": 3, "Tl 6p": 2, "the rest": 4}, "shares_of_the_lowest_empty_state_percent": {"Nb 4d": 58, "S 3p": 20, "Tl 6p": 9, "the rest": 13}}, "structure": {"cell": {"a": 9.974, "b": 10.912, "c": 9.968, "beta": 99.66}, "sites": [["Cs", "4g", 0, 0.224, 0], ["Cs", "4i", 0.3455, 0, 0.3507], ["Tl", "4h", 0, 0.1875, 0.5], ["Nb", "4i", 0.2305, 0, 0.775], ["S", "4i", 0.0028, 0, 0.2824], ["S", "4i", 0.2894, 0, 0.0038], ["S", "8j", 0.1949, 0.329, 0.3199]], "relaxed_in": "r²SCAN+rVV10", "starting_structure": "a guess, made by putting other elements into another crystal's structure, and relaxing or resizing it with learned potentials"}, "ground_state": {"method": "r²SCAN+rVV10", "program": "our DFT code", "energy_above_hull_meV_per_atom": 0, "magnetic_order": "none"}, "notes_on_the_results": {"notes": ["Part of Tl 6p lies far down, among the s bands, which pull its lower mark down to −11.7 eV, and can pull its centre too, which comes out at −3.94 eV, so neither is given as a value.", "Part of Nb 4d lies far down, among the s bands, which pull its lower mark down to −8.2 eV, and can pull its centre too, which comes out at −2.51 eV, so neither is given as a value.", "The highest energy at which Cs 5p holds most of the states is −7.25 eV, and the next band begins 2.25 eV above that.", "The remaining notes are on the crystal's structure and ground state.", "The crystal's relaxation began in space group P-1 with 16 atoms in the primitive cell, and ended within 0.03 Å of the higher symmetry of space group C2/m."]}, "run_times": {"this_property": ["Our DFT code, r²SCAN+rVV10 single point with density of states (16 atoms, 48 k-points, 384-point k-mesh for the density of states): 1.8 min on 16 vCPUs (Intel Xeon)."]}}